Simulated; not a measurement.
{"series": "Ordered monolayers: R = 1H,1H,2H,2H-perfluorohexyl; bare Ir(111); 2.24 molecules per nm²", "what_changes": "the head", "about": "These values are gathered from the members' own records, and the series may have further members that aren't given here. A pair of members is compared in the methods that have both. The methods disagree on it if two put it in opposite orders, each by more than any stated margin, and it's otherwise too close to tell if one is within that margin. Signs are counted likewise. A percentage is null where the mean size is within the margin. Agreement between methods doesn't show that they're right.", "quantities": [{"quantity": "the energy of the equation, per molecule, in eV"}, {"quantity": "the change of work function, in eV", "methods_and_checks": ["Plane-wave PAW DFT in VASP 6.6.1, at 0 K with no vibrations. rev-vdW-DF2 relaxed the structures, and r²SCAN+rVV10, optB88-vdW and BEEF-vdW are single points on those. These calculations missed our marks against measured monolayers, as their changes of work function are off by 69 to 87%, mostly too negative, and their energies are unchecked. A second, harder search of 55 random layers found a packing over 0.1 eV lower for 3 of them, by up to 0.3 eV (16%). It moved their changes of work function, which depend strongly on the packing, by about 0.14 eV (12%) on average, and by up to 1.6 eV."], "members": [{"member": "R–COOH → RCOO* + ½ H₂", "r²SCAN+rVV10": -1.08, "optB88-vdW": -1.06, "BEEF-vdW": -0.96}, {"member": "R–PO(OH)₂ → RPO₃H* + ½ H₂", "BEEF-vdW": -0.76}, {"member": "R–SH → RS* + ½ H₂", "r²SCAN+rVV10": -0.46, "optB88-vdW": -0.46, "BEEF-vdW": -0.36}]}]}